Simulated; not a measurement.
{"material": "P6₃/mmc Tb(10-10) on I4mm BaSrTi₂O₆(110) [perovskite (100)]", "family": "metals on semiconductors and insulators", "design": {"substrate": "BaSrTi2O6", "film": "Tb", "fit": 1}, "method": "One abrupt interface between two stoichiometric slabs in vacuum, at 0 K, with the film strained to the substrate. Indices are on the axes of each space group's standard setting. Each crystal was relaxed beforehand in r²SCAN+rVV10 in VASP. The learned potential PET-MAD ranked its faces and endings, and with D3 chose the arrangement, and but for magnetic metals and some other magnets set the film's thinning and inner displacements and each slab's far face, which DFT holds as they are. r²SCAN+rVV10 in our DFT code (PAW, 480 eV, dipole correction) relaxed up to 6 Å on each side of the interface, and the same atoms of each slab alone, for up to three pairs of endings. The values are those of the pair with the highest work of separation less the cost of its two cuts, which is the potential's less what the bare slabs gain in DFT. Band edges are those of the unstrained bulk crystals in HSE06, plus any spin–orbit shift from r²SCAN in VASP, lined up by the atoms' potentials in each slab's middle, and followed to the interface along any field there.", "check_against_measurements": {"summary": "The barriers were compared with published measurements on 249 pairs, whatever face was measured and with a pair's two barriers related by its measured gap, and were 0.45 eV off for electrons and 0.53 for holes (root mean square), with the largest misses on wide gaps. Their differences between two substrates under one metal beat predicting none, though for electrons only narrowly without the gaps of over 5 eV, but those between two metals on one substrate didn't: they were 0.44 eV off against 0.38, though 70% of those measured at 0.2 eV or more had the right sign. The works were compared with those of 62 pairs, mostly from liquid drops on ceramics or glass and then raised by 28% (the median by which the solid metals' calculated surface energies exceed their liquids' measured surface tensions), and were 0.76 J/m² too high on average, most of all on nitrides, SiC and diamond, and their differences were worse than predicting none (1.04 against 0.54 J/m²). The dipole is unchecked. Where two metals' barriers were calculated to differ by 0.65 eV or more, the measured difference was typically a third of that, so a ranking of metals is the calculation's, and may not hold in real contacts. The 25 electron barriers that were calculated at 0.6 eV or less, with 1.5 eV or more for holes, were 0.5 eV too low on average. About a fifth of the library was added after this comparison: most of its magnets, ordered alloys and semimetals, every crystal of over 24 atoms, and those with Pr, Nd or a noble gas. Eleven electron barriers with those metals, seven of them Cr's, were then 0.77 eV off, or 0.43 without Cr on BN, which was 2.2 eV too low. Three more were stopped unfinished.", "properties": {"electron barrier": {"bar": "missed, with an error in a change of substrate of 0.63 eV, against a bar of 0.40 and 1.31 for predicting no change", "least_change_taken_as_resolved": "0.65 eV"}, "hole barrier": {"bar": "missed, with an error in a change of substrate of 0.80 eV, against a bar of 0.40 and 1.71 for predicting no change", "least_change_taken_as_resolved": "0.8 eV"}}, "failed": {"a barrier's change between two metals on one substrate": "an error of 0.44 eV, against a bar of 0.40 and 0.38 for predicting no change", "work of separation": "an error in a change of 1.04 J/m², against a bar of 0.45 and 0.54 for predicting no change"}}, "known_limit": "Against measurements of liquid metals on crystals with a gap, this method's works of separation did worse than predicting no change. They are those of ideal, clean faces, and can be many times the measured ones, above all on diamond, SiC and nitrides. Where our DFT code holds a lanthanide's 4f shell in the core, it uses pslibrary's PAW files with an added f projector. That projector was set by agreement with VASP, so a repeat in VASP isn't wholly independent. Our DFT code often warns that a k-mesh, which is shifted off Γ, lacks the crystal's symmetry. For 107 bulk crystals with that warning, the HSE06 gaps were within 0.1 eV of VASP's. Its effect on the slabs is untested.", "warnings": ["The 4f electrons of Tb are held in the core, as for a trivalent atom, by pslibrary's PAW files with an added f projector that was set by agreement with VASP.", "BaSrTi₂O₆ is a small ordered cell, which stands for a crystal whose mixed atoms are usually disordered. Its gap and band edges may differ from a random one's by a few tenths of an eV.", "Nothing tests how far the two crystals would react in time, or whether this interface could be grown. Other faces, endings or oxygen contents can give very different values."], "caution": "Some of these results are doubtful; see the notes after them.", "substrate": {"formula": "BaSrTi2O6", "space_group": "I4mm", "lattice_lengths_A": [5.577, 5.577, 7.928], "face": "(110)", "cells_in_the_ending": 1, "outer_planes_before_relaxing": "Ti₂O₄, BaSrO₂ at 2.0 Å", "on_the_relaxed_bare_face": "each element's outermost atom lies at a depth of 0.0 Å for O, 0.1 Å for Ti, 1.8 Å for Sr and 1.9 Å for Ba", "hse06_gap_eV": 3.31, "r2scan_rvv10_gap_without_spin_orbit_coupling_eV": 2.23, "spin_orbit_coupling_included": true, "bare_ionisation_energy_eV": 7.31, "bare_electron_affinity_eV": 4.01}, "film": {"formula": "Tb", "space_group": "P6_3/mmc", "lattice_lengths_A": [3.636, 3.636, 5.632], "face": "(10-10)", "cells_in_the_ending": 1, "outer_planes_before_relaxing": "Tb, Tb at 1.0 Å", "note": "The lattice lengths are the unstrained crystal's, and the bare levels the strained film's.", "bare_work_function_eV": 3.39}, "fit": "3 cells of Tb(10-10) on 2 of BaSrTi₂O₆(110), with [0001] along [1-11], in 62.5 Å² and 124 atoms; the film is strained by +2.5% and −0.7% in the plane and −0.6% along its normal", "values": {"electron_barrier_eV": 0.01, "hole_barrier_eV": 3.29, "work_of_separation_J_per_m2": 3.08, "shortest_distance_across_A": 2.36, "interface_dipole_eV": -0.63}, "standard_errors": {"electron_barrier_eV": 0.2, "hole_barrier_eV": 0.2, "interface_dipole_eV": 0.2}, "definitions": {"electron_barrier_eV": "The substrate's conduction edge less the Fermi level.", "hole_barrier_eV": "The Fermi level less the substrate's valence edge.", "work_of_separation_J_per_m2": "The energy to part the interface into two relaxed slabs, with the film still strained.", "shortest_distance_across_A": "The shortest distance between an atom of the substrate and one of the film.", "interface_dipole_eV": "How far joining raises the film's levels against the substrate's, from where a common vacuum level puts them.", "standard_errors": "Rough allowances for tied endings, a field in a slab, charge in r²SCAN's bands or a semimetal's gap on the k-mesh. They aren't statistical, and leave out the method's own error."}, "search": ["the learned potential PET-MAD, with D3's dispersion, relaxed 32 placings of 2 pairs of endings, and has a work of separation of 3.15 J/m² for this one", "BaSrTi₂O₆ ends, before relaxing and in one cell of its face, in Ti₂O₄, BaSrO₂ at 2.0 Å", "Tb ends, before relaxing and in one cell of its face, in Tb, Tb at 1.0 Å", "BaSrTi₂O₆'s indices are on its ordered cell's axes, and its (110) is the (100) face of its parent perovskite", "the potential has no spin, and was given Y in place of Tb"], "other_endings": [], "bonding": "shortest distance across 2.36 Å (Tb–O, the film's atom first); contacts within 1.17 times their covalent radii and 0.7 Å of both atoms' shortest: Tb–O 25.6 per nm² at 2.36–2.40 Å, Tb–Ti 1.6 per nm² at 3.83 Å", "structure": {"cell_A": [[5.592, 0.0, 0.0], [-0.058, 11.183, 0.0], [0.0, 0.0, 44.8]], "symbols": "Ba Sr O O O Ti Ti O O O Ba Sr O O O Ti Ti O O O Ba Sr O O O Ti Ti O O O Ba Sr O O O Ti Ti O O O Ba Sr O O O Ti Ti O O O Ba Sr O O O Ti Ti O O O Ba Sr O O O Ti Ti O O O Ba Sr O O O Ti Ti O O O Ba Sr O O O Ti Ti O O O Ba Sr O O O Ti Ti O O O Tb Tb Tb Tb Tb Tb Tb Tb Tb Tb Tb Tb Tb Tb Tb Tb Tb Tb Tb Tb Tb Tb Tb Tb", "substrate_atoms": 100, "positions_from_the_learned_potential_A": [[2.77, 2.82, 7.21], [0.0, 0.01, 7.49], [2.72, 0.03, 7.22], [5.54, 2.87, 7.22], [1.34, 4.23, 9.16], [2.76, 5.6, 9.12], [-0.01, 2.8, 9.11], [4.12, 4.24, 9.14], [1.35, 1.45, 9.14], [4.15, 1.43, 9.13], [5.57, 0.02, 11.17], [2.78, 2.81, 11.17], [5.51, 2.84, 11.15], [2.75, 0.06, 11.15], [4.13, 1.45, 13.1], [-0.01, 2.79, 13.1], [2.77, 5.59, 13.1], [1.33, 1.46, 13.1], [4.11, 4.25, 13.1], [1.32, 4.25, 13.11], [2.76, 2.82, 15.07], [5.58, 0.01, 15.07], [2.74, 0.05, 15.07], [5.53, 2.85, 15.07], [1.32, 4.25, 17.04], [2.77, 5.59, 17.05], [-0.01, 2.79, 17.05], [4.11, 4.25, 17.05], [1.33, 1.46, 17.05], [4.13, 1.45, 17.05], [5.57, 0.02, 19.02], [2.77, 2.8, 19.02], [5.52, 2.84, 19.02], [2.75, 0.06, 19.02], [4.15, 1.44, 21.03], [5.54, 2.83, 20.92], [2.73, 5.62, 20.95], [1.35, 1.44, 21.03], [4.14, 4.23, 21.03], [1.33, 4.23, 21.04], [2.74, 2.83, 22.91], [5.55, 0.02, 22.76], [2.76, 0.06, 23.06], [5.54, 2.83, 23.07], [1.34, 4.2, 25.23], [2.73, 5.61, 24.99], [5.54, 2.83, 24.92], [4.14, 4.2, 25.22], [1.35, 1.47, 25.21], [4.15, 1.47, 25.24], [2.74, 8.41, 7.21], [-0.03, 5.6, 7.49], [2.69, 5.63, 7.22], [5.51, 8.46, 7.22], [1.31, 9.82, 9.16], [2.79, 0.01, 9.12], [-0.04, 8.4, 9.11], [4.09, 9.83, 9.14], [1.32, 7.04, 9.14], [4.12, 7.03, 9.13], [5.54, 5.61, 11.17], [2.75, 8.4, 11.17], [5.48, 8.43, 11.15], [2.72, 5.65, 11.15], [4.1, 7.04, 13.1], [-0.04, 8.39, 13.1], [2.74, 11.18, 13.1], [1.3, 7.05, 13.1], [4.08, 9.84, 13.1], [1.29, 9.84, 13.11], [2.73, 8.41, 15.07], [5.56, 5.6, 15.07], [2.71, 5.64, 15.07], [5.5, 8.44, 15.07], [1.29, 9.84, 17.04], [2.74, 11.18, 17.05], [-0.04, 8.39, 17.05], [4.08, 9.84, 17.05], [1.3, 7.05, 17.05], [4.1, 7.04, 17.05], [5.54, 5.62, 19.02], [2.75, 8.39, 19.02], [5.49, 8.44, 19.02], [2.72, 5.65, 19.02], [4.12, 7.02, 21.03], [5.51, 8.42, 20.93], [2.76, 0.04, 20.95], [1.32, 7.02, 21.02], [4.1, 9.83, 21.02], [1.31, 9.83, 21.03], [2.72, 8.43, 22.87], [5.52, 5.65, 22.76], [2.73, 5.61, 23.06], [5.51, 8.42, 23.0], [1.29, 9.83, 25.11], [2.76, 0.06, 25.0], [5.51, 8.43, 24.88], [4.14, 9.83, 25.1], [1.3, 7.02, 25.09], [4.15, 7.02, 25.11], [2.73, 6.55, 37.59], [5.54, 4.68, 36.55], [2.72, 8.41, 34.56], [5.53, 6.55, 33.54], [2.73, 6.61, 31.61], [5.53, 4.74, 30.3], [2.72, 8.42, 26.39], [5.53, 5.66, 26.49], [2.71, 10.27, 37.59], [5.52, 8.41, 36.55], [2.76, 0.96, 34.56], [5.51, 10.28, 33.54], [2.71, 10.19, 31.61], [5.51, 8.41, 29.46], [2.7, 10.89, 28.73], [5.56, 0.01, 26.49], [2.75, 2.82, 37.59], [5.56, 0.95, 36.55], [2.74, 4.69, 34.56], [5.55, 2.82, 33.54], [2.75, 2.82, 31.19], [5.56, 0.9, 30.3], [2.73, 5.95, 28.73], [2.74, 2.83, 26.66]], "relaxed_positions_A": [[2.77, 2.82, 7.21], [0.0, 0.01, 7.49], [2.72, 0.03, 7.22], [5.54, 2.87, 7.22], [1.34, 4.23, 9.16], [2.76, 5.6, 9.12], [-0.01, 2.8, 9.11], [4.12, 4.24, 9.14], [1.35, 1.45, 9.14], [4.15, 1.43, 9.13], [5.57, 0.02, 11.17], [2.78, 2.81, 11.17], [5.51, 2.84, 11.15], [2.75, 0.06, 11.15], [4.13, 1.45, 13.1], [-0.01, 2.79, 13.1], [2.77, 5.59, 13.1], [1.33, 1.46, 13.1], [4.11, 4.25, 13.1], [1.32, 4.25, 13.11], [2.76, 2.82, 15.07], [5.58, 0.01, 15.07], [2.74, 0.05, 15.07], [5.53, 2.85, 15.07], [1.32, 4.25, 17.04], [2.77, 5.59, 17.05], [-0.01, 2.79, 17.05], [4.11, 4.25, 17.05], [1.33, 1.46, 17.05], [4.13, 1.45, 17.05], [5.57, 0.02, 19.02], [2.77, 2.8, 19.02], [5.52, 2.84, 19.02], [2.75, 0.06, 19.02], [4.16, 1.44, 21.05], [5.54, 2.83, 20.92], [2.73, 5.62, 20.96], [1.34, 1.45, 21.04], [4.14, 4.23, 21.04], [1.33, 4.23, 21.05], [2.74, 2.83, 22.91], [5.55, 0.01, 22.74], [2.76, 0.07, 23.1], [5.54, 2.83, 23.12], [1.34, 4.19, 25.33], [2.73, 5.6, 25.03], [5.54, 2.83, 24.96], [4.14, 4.19, 25.3], [1.35, 1.47, 25.3], [4.15, 1.47, 25.33], [2.74, 8.41, 7.21], [-0.03, 5.6, 7.49], [2.69, 5.63, 7.22], [5.51, 8.46, 7.22], [1.31, 9.82, 9.16], [2.79, 0.01, 9.12], [-0.04, 8.4, 9.11], [4.09, 9.83, 9.14], [1.32, 7.04, 9.14], [4.12, 7.03, 9.13], [5.54, 5.61, 11.17], [2.75, 8.4, 11.17], [5.48, 8.43, 11.15], [2.72, 5.65, 11.15], [4.1, 7.04, 13.1], [-0.04, 8.39, 13.1], [2.74, 11.18, 13.1], [1.3, 7.05, 13.1], [4.08, 9.84, 13.1], [1.29, 9.84, 13.11], [2.73, 8.41, 15.07], [5.56, 5.6, 15.07], [2.71, 5.64, 15.07], [5.5, 8.44, 15.07], [1.29, 9.84, 17.04], [2.74, 11.18, 17.05], [-0.04, 8.39, 17.05], [4.08, 9.84, 17.05], [1.3, 7.05, 17.05], [4.1, 7.04, 17.05], [5.54, 5.62, 19.02], [2.75, 8.39, 19.02], [5.49, 8.44, 19.02], [2.72, 5.65, 19.02], [4.12, 7.02, 21.03], [5.51, 8.42, 20.93], [2.76, 0.04, 20.96], [1.32, 7.02, 21.03], [4.1, 9.83, 21.03], [1.31, 9.83, 21.03], [2.71, 8.43, 22.86], [5.52, 5.66, 22.74], [2.73, 5.6, 23.1], [5.51, 8.43, 23.0], [1.28, 9.83, 25.13], [2.76, 0.07, 25.03], [5.51, 8.43, 24.86], [4.14, 9.83, 25.1], [1.29, 7.02, 25.1], [4.15, 7.02, 25.13], [2.72, 6.54, 37.51], [5.53, 4.68, 36.47], [2.72, 8.41, 34.48], [5.52, 6.55, 33.45], [2.73, 6.62, 31.64], [5.53, 4.69, 30.24], [2.72, 8.42, 26.37], [5.52, 5.69, 26.51], [2.71, 10.27, 37.51], [5.51, 8.4, 36.47], [2.76, 0.96, 34.48], [5.5, 10.28, 33.45], [2.71, 10.2, 31.63], [5.51, 8.42, 29.68], [2.7, 10.76, 28.82], [5.56, -0.02, 26.51], [2.74, 2.82, 37.51], [5.55, 0.95, 36.47], [2.74, 4.69, 34.48], [5.54, 2.82, 33.45], [2.75, 2.82, 31.09], [5.55, 0.95, 30.25], [2.73, 6.09, 28.82], [2.74, 2.83, 26.71]], "largest_force_eV_per_A": 0.026}, "notes_on_the_results": {"warnings": ["The Fermi level has reached r²SCAN's own conduction band, whose carriers hold it back, so the barriers are less sure. The edges are read just behind the relaxed atoms.", "The joined cell has rearranged, moving an atom of Tb in Tb by 2.8 Å, and another search could end elsewhere.", "In the joined cell, through much of the slab of Tb, some distances between neighbours have changed by about 0.6 Å beyond any strain, so it may no longer have the structure that is named."]}, "run_times": ["structure search with the learned potential PET-MAD and D3 (124 atoms): 483 s on 16 vCPUs (AMD EPYC).", "r²SCAN+rVV10 potentials and edges of a bulk crystal in our DFT code (10 atoms): 10 s on 16 vCPUs (AMD EPYC).", "HSE06 band edges of a bulk crystal in our DFT code (10 atoms): 11 s on 16 vCPUs (AMD EPYC).", "r²SCAN+rVV10 relaxation of a slab in our DFT code, 3 runs (24 to 124 atoms): 48 to 662 s each on 16 vCPUs (Intel Xeon).", "r²SCAN+rVV10 single point of a slab in our DFT code, 3 runs (24 to 124 atoms): 83 to 487 s each on 16 vCPUs (Intel Xeon)."]}